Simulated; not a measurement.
{"material": "I4/mcm CuAl₂(211) on R-3m KBiS₂(10-14)", "family": "metals on semiconductors and insulators", "design": {"substrate": "KBiS2", "film": "CuAl2", "fit": 1}, "method": "One abrupt interface between two stoichiometric slabs in vacuum, at 0 K, with the film strained to the substrate. Indices are on the axes of each space group's standard setting. Each crystal was relaxed beforehand in r²SCAN+rVV10 in VASP. The learned potential PET-MAD ranked its faces and endings, and with D3 chose the arrangement, and but for magnetic metals and some other magnets set the film's thinning and inner displacements and each slab's far face, which DFT holds as they are. r²SCAN+rVV10 in our DFT code (PAW, 480 eV, dipole correction) relaxed up to 6 Å on each side of the interface, and the same atoms of each slab alone, for up to three pairs of endings. The values are those of the pair with the highest work of separation less the cost of its two cuts, which is the potential's less what the bare slabs gain in DFT. Band edges are those of the unstrained bulk crystals in HSE06, plus any spin–orbit shift, lined up by the atoms' potentials in each slab's middle, and followed to the interface along any field there. The spin–orbit shifts of KBiS₂ are HSE06's own, on that build. They're how far the whole zone's edges move, against the mean potential, when the coupling is turned on.", "check_against_measurements": {"summary": "The barriers were compared with published measurements on 249 pairs, whatever face was measured and with a pair's two barriers related by its measured gap, and were 0.45 eV off for electrons and 0.53 for holes (root mean square), with the largest misses on wide gaps. Their differences between two substrates under one metal beat predicting none, though for electrons only narrowly without the gaps of over 5 eV, but those between two metals on one substrate didn't: they were 0.44 eV off against 0.38, though 70% of those measured at 0.2 eV or more had the right sign. The works were compared with those of 62 pairs, mostly from liquid drops on ceramics or glass and then raised by 28% (the median by which the solid metals' calculated surface energies exceed their liquids' measured surface tensions), and were 0.76 J/m² too high on average, most of all on nitrides, SiC and diamond, and their differences were worse than predicting none (1.04 against 0.54 J/m²). The dipole is unchecked. Where two metals' barriers were calculated to differ by 0.65 eV or more, the measured difference was typically a third of that, so a ranking of metals is the calculation's, and may not hold in real contacts. The 25 electron barriers that were calculated at 0.6 eV or less, with 1.5 eV or more for holes, were 0.5 eV too low on average. About a fifth of the library was added after this comparison: most of its magnets, ordered alloys and semimetals, every crystal of over 24 atoms, and those with Pr, Nd or a noble gas. Eleven electron barriers with those metals, seven of them Cr's, were then 0.77 eV off, or 0.43 without Cr on BN, which was 2.2 eV too low. Three more were stopped unfinished.", "properties": {"electron barrier": {"bar": "missed, with an error in a change of substrate of 0.63 eV, against a bar of 0.40 and 1.31 for predicting no change", "least_change_taken_as_resolved": "0.65 eV"}, "hole barrier": {"bar": "missed, with an error in a change of substrate of 0.80 eV, against a bar of 0.40 and 1.71 for predicting no change", "least_change_taken_as_resolved": "0.8 eV"}}, "failed": {"a barrier's change between two metals on one substrate": "an error of 0.44 eV, against a bar of 0.40 and 0.38 for predicting no change", "work of separation": "an error in a change of 1.04 J/m², against a bar of 0.45 and 0.54 for predicting no change"}}, "known_limit": "Against measurements of liquid metals on crystals with a gap, this method's works of separation did worse than predicting no change. They are those of ideal, clean faces, and can be many times the measured ones, above all on diamond, SiC and nitrides. Our DFT code often warns that a k-mesh, which is shifted off Γ, lacks the crystal's symmetry. For 107 bulk crystals with that warning, the HSE06 gaps were within 0.1 eV of VASP's. Its effect on the slabs is untested.", "warnings": ["Nothing tests how far the two crystals would react in time, or whether this interface could be grown. Other faces, endings or oxygen contents can give very different values."], "caution": "Some of these results are doubtful; see the notes after them.", "substrate": {"formula": "KBiS2", "space_group": "R-3m", "lattice_lengths_A": [4.108, 4.108, 22.064], "face": "(10-14)", "cells_in_the_ending": 1, "outer_planes_before_relaxing": "KBiS₂, KBiS₂ at 3.1 Å", "on_the_relaxed_bare_face": "each element's outermost atom lies at a depth of 0.0 Å for K, 0.1 Å for S and 0.3 Å for Bi", "hse06_gap_eV": 1.55, "r2scan_rvv10_gap_without_spin_orbit_coupling_eV": 1.78, "spin_orbit_coupling_included": true, "bare_ionisation_energy_eV": 5.11, "bare_electron_affinity_eV": 3.57}, "film": {"formula": "CuAl2", "space_group": "I4/mcm", "lattice_lengths_A": [5.99, 5.99, 4.791], "face": "(211)", "cells_in_the_ending": 1, "outer_planes_before_relaxing": "CuAl, Al₂ at 0.6 Å, CuAl at 1.1 Å, CuAl at 2.4 Å", "on_the_relaxed_bare_face": "each element's outermost atom lies at a depth of 0.0 Å for Cu and 0.3 Å for Al", "note": "The lattice lengths are the unstrained crystal's, and the bare levels the strained film's.", "bare_work_function_eV": 4.26}, "fit": "2 cells of CuAl₂(211) on 2 of KBiS₂(10-14), with [11-3] along [1-210], in 71.9 Å² and 116 atoms; the film is strained by −0.6% and −1.6% in the plane and +1.4% along its normal", "values": {"electron_barrier_eV": null, "hole_barrier_eV": null, "work_of_separation_J_per_m2": 0.88, "shortest_distance_across_A": 2.31, "interface_dipole_eV": null}, "standard_errors": {"electron_barrier_eV": null, "hole_barrier_eV": null, "interface_dipole_eV": null}, "definitions": {"electron_barrier_eV": "The substrate's conduction edge less the Fermi level.", "hole_barrier_eV": "The Fermi level less the substrate's valence edge.", "work_of_separation_J_per_m2": "The energy to part the interface into two relaxed slabs, with the film still strained.", "shortest_distance_across_A": "The shortest distance between an atom of the substrate and one of the film.", "interface_dipole_eV": "How far joining raises the film's levels against the substrate's, from where a common vacuum level puts them.", "standard_errors": "Rough allowances for tied endings, a field in a slab, charge in r²SCAN's bands or a semimetal's gap on the k-mesh. They aren't statistical, and leave out the method's own error."}, "search": ["the learned potential PET-MAD, with D3's dispersion, relaxed 32 placings, and has a work of separation of 1.00 J/m² for this one", "KBiS₂ ends, before relaxing and in one cell of its face, in KBiS₂, KBiS₂ at 3.1 Å", "CuAl₂ ends, before relaxing and in one cell of its face, in CuAl, Al₂ at 0.6 Å, CuAl at 1.1 Å, CuAl at 2.4 Å"], "other_endings": [], "bonding": "shortest distance across 2.31 Å (Al–S, the film's atom first); contacts within 1.17 times their covalent radii and 0.7 Å of both atoms' shortest: Al–S 4.2 per nm² at 2.31–2.41 Å, Cu–S 1.4 per nm² at 2.48 Å, Cu–Bi 4.2 per nm² at 2.92–3.05 Å, Al–Bi 1.4 per nm² at 3.12 Å, Al–K 5.6 per nm² at 3.50–3.72 Å, Cu–K 1.4 per nm² at 3.86 Å", "structure": {"cell_A": [[-8.216, 0.0, 0.0], [-4.108, -8.752, 0.0], [0.0, 0.0, 44.8]], "symbols": "S K Bi S S K Bi S S K Bi S S K Bi S S K Bi S S K Bi S S K Bi S S K Bi S S K Bi S S K Bi S S K Bi S S K Bi S S K Bi S S K Bi S Cu Al Al Al Al Cu Cu Al Al Al Al Cu Cu Al Al Al Al Cu Cu Al Al Al Al Cu Cu Al Al Al Al Cu Cu Al Al Al Al Cu Cu Al Al Al Al Cu Cu Al Al Al Al Cu Cu Al Al Al Al Cu Cu Al Al Al Al Cu", "substrate_atoms": 56, "positions_from_the_learned_potential_A": [[-6.16, -0.38, 7.0], [-4.1, -2.82, 6.9], [-4.11, -7.33, 7.19], [-6.16, -5.2, 7.25], [-4.11, -7.26, 9.8], [-6.16, -0.92, 10.05], [-6.16, -5.18, 9.92], [-4.11, -3.29, 10.14], [-6.16, -5.3, 12.9], [-4.11, -7.71, 13.04], [-4.11, -3.34, 13.04], [-6.16, -1.37, 13.19], [-4.11, -3.37, 15.89], [-6.16, -5.78, 16.03], [-6.16, -1.41, 16.03], [-4.11, -8.19, 16.18], [-6.16, -1.45, 18.88], [-4.11, -3.86, 19.02], [-4.11, -8.23, 19.02], [-6.16, -6.27, 19.17], [-4.1, -8.23, 21.89], [-6.14, -1.88, 22.0], [-6.16, -6.24, 21.89], [-4.13, -4.33, 22.07], [-6.21, -6.17, 25.14], [-8.27, -8.64, 25.22], [-8.27, -4.28, 25.01], [-6.15, -2.36, 25.12], [-2.05, -0.38, 7.0], [-8.21, -2.82, 6.9], [-8.22, -7.33, 7.19], [-10.27, -5.2, 7.25], [-8.21, -7.26, 9.8], [-2.05, -0.92, 10.05], [-10.27, -5.18, 9.92], [-8.21, -3.29, 10.14], [-10.27, -5.3, 12.9], [-8.22, -7.71, 13.04], [-8.22, -3.34, 13.04], [-2.05, -1.37, 13.19], [-8.22, -3.37, 15.89], [-10.27, -5.78, 16.03], [-2.05, -1.41, 16.03], [-8.22, -8.19, 16.18], [-2.05, -1.45, 18.88], [-8.22, -3.86, 19.02], [-8.22, -8.23, 19.02], [-10.27, -6.27, 19.17], [-8.22, -8.23, 21.89], [-2.08, -1.89, 21.94], [-10.28, -6.24, 21.95], [-8.2, -4.3, 22.1], [-10.25, -6.2, 24.87], [-4.1, -8.58, 25.06], [-4.1, -4.34, 25.11], [-2.09, -2.26, 24.98], [-4.28, -1.33, 37.9], [-8.36, -0.66, 37.54], [-6.87, -8.24, 37.38], [-3.74, -3.79, 37.47], [-4.24, -6.75, 37.1], [-2.18, -1.89, 36.87], [-6.29, -6.61, 35.59], [-4.19, -1.56, 35.38], [-6.86, -0.22, 35.09], [-1.52, -0.24, 34.97], [-2.16, -3.34, 34.69], [-4.21, -6.98, 34.46], [-10.39, -7.32, 33.26], [-6.28, -6.61, 33.05], [-2.8, -0.92, 32.74], [-3.6, -5.34, 32.64], [-4.23, -8.42, 32.37], [-2.16, -3.36, 32.05], [-6.27, -8.04, 30.96], [-10.44, -7.29, 30.73], [-4.84, -6.02, 30.38], [-1.77, -1.71, 30.25], [-4.34, -0.26, 30.24], [-4.21, -8.49, 29.85], [-6.16, -0.22, 28.5], [-6.36, -8.5, 28.39], [-2.2, -2.66, 27.23], [-3.46, -6.85, 28.2], [-8.26, -1.44, 28.14], [-3.95, -1.74, 28.52], [-10.44, -5.71, 37.9], [-6.3, -5.03, 37.54], [-8.93, -3.86, 37.38], [-9.9, -8.17, 37.47], [-6.29, -2.37, 37.1], [-8.34, -6.26, 36.87], [-8.34, -2.24, 35.59], [-10.35, -5.94, 35.38], [-4.81, -4.59, 35.09], [-7.69, -4.62, 34.97], [-8.33, -7.72, 34.69], [-6.27, -2.6, 34.46], [-4.22, -2.95, 33.26], [-8.33, -2.23, 33.05], [-8.97, -5.3, 32.74], [-5.65, -0.97, 32.64], [-6.32, -4.01, 32.24], [-8.33, -7.66, 32.19], [-8.36, -3.66, 30.7], [-4.24, -3.11, 30.65], [-6.83, -1.73, 30.45], [-7.62, -6.02, 30.41], [-10.4, -4.79, 29.78], [-6.19, -4.13, 29.47], [-4.1, -4.29, 28.08], [-8.25, -4.18, 28.16], [-8.84, -6.97, 28.28], [-5.93, -2.54, 27.39], [-6.12, -5.93, 27.53], [-10.19, -5.23, 27.13]], "relaxed_positions_A": [[-6.16, -0.38, 7.0], [-4.1, -2.82, 6.9], [-4.11, -7.33, 7.19], [-6.16, -5.2, 7.25], [-4.11, -7.26, 9.8], [-6.16, -0.92, 10.05], [-6.16, -5.18, 9.92], [-4.11, -3.29, 10.14], [-6.16, -5.3, 12.9], [-4.11, -7.71, 13.04], [-4.11, -3.34, 13.04], [-6.16, -1.37, 13.19], [-4.11, -3.37, 15.89], [-6.16, -5.78, 16.03], [-6.16, -1.41, 16.03], [-4.11, -8.19, 16.18], [-6.16, -1.45, 18.88], [-4.11, -3.86, 19.02], [-4.11, -8.23, 19.02], [-6.16, -6.27, 19.17], [-4.11, -8.24, 21.85], [-6.15, -1.89, 22.02], [-6.16, -6.23, 21.9], [-4.13, -4.35, 22.05], [-6.21, -6.18, 25.17], [-8.27, -8.63, 25.2], [-8.25, -4.25, 25.05], [-6.16, -2.33, 25.15], [-2.05, -0.38, 7.0], [-8.21, -2.82, 6.9], [-8.22, -7.33, 7.19], [-10.27, -5.2, 7.25], [-8.21, -7.26, 9.8], [-2.05, -0.92, 10.05], [-10.27, -5.18, 9.92], [-8.21, -3.29, 10.14], [-10.27, -5.3, 12.9], [-8.22, -7.71, 13.04], [-8.22, -3.34, 13.04], [-2.05, -1.37, 13.19], [-8.22, -3.37, 15.89], [-10.27, -5.78, 16.03], [-2.05, -1.41, 16.03], [-8.22, -8.19, 16.18], [-2.05, -1.45, 18.88], [-8.22, -3.86, 19.02], [-8.22, -8.23, 19.02], [-10.27, -6.27, 19.17], [-8.22, -8.24, 21.86], [-2.08, -1.9, 21.95], [-10.27, -6.22, 21.96], [-8.2, -4.32, 22.05], [-10.25, -6.18, 24.89], [-4.11, -8.58, 25.02], [-4.09, -4.33, 25.15], [-2.11, -2.26, 24.99], [-4.26, -1.33, 37.98], [-8.34, -0.65, 37.62], [-6.85, -8.23, 37.47], [-3.72, -3.79, 37.55], [-4.22, -6.74, 37.18], [-2.16, -1.88, 36.95], [-6.27, -6.61, 35.67], [-4.16, -1.56, 35.46], [-6.84, -0.21, 35.17], [-1.5, -0.24, 35.05], [-2.14, -3.34, 34.77], [-4.19, -6.97, 34.54], [-10.36, -7.32, 33.34], [-6.25, -6.6, 33.13], [-2.78, -0.92, 32.82], [-3.58, -5.34, 32.72], [-4.22, -8.39, 32.43], [-2.14, -3.35, 32.11], [-6.26, -8.05, 31.0], [-10.44, -7.27, 30.8], [-4.81, -6.04, 30.44], [-1.78, -1.73, 30.28], [-4.34, -0.25, 30.29], [-4.2, -8.48, 29.89], [-6.15, -0.22, 28.56], [-6.39, -8.51, 28.4], [-2.21, -2.62, 27.27], [-3.45, -6.86, 28.21], [-8.25, -1.4, 28.15], [-3.98, -1.75, 28.57], [-10.42, -5.7, 37.98], [-6.28, -5.03, 37.62], [-8.91, -3.86, 37.47], [-9.88, -8.16, 37.55], [-6.27, -2.37, 37.18], [-8.32, -6.26, 36.95], [-8.32, -2.23, 35.67], [-10.33, -5.93, 35.46], [-4.79, -4.59, 35.17], [-7.66, -4.61, 35.05], [-8.3, -7.71, 34.77], [-6.25, -2.59, 34.54], [-4.2, -2.94, 33.34], [-8.31, -2.23, 33.13], [-8.94, -5.3, 32.82], [-5.63, -0.96, 32.72], [-6.29, -4.01, 32.3], [-8.31, -7.66, 32.25], [-8.34, -3.65, 30.77], [-4.23, -3.14, 30.71], [-6.78, -1.73, 30.49], [-7.63, -6.04, 30.45], [-10.4, -4.77, 29.79], [-6.18, -4.16, 29.52], [-4.12, -4.28, 28.07], [-8.25, -4.13, 28.16], [-8.88, -6.95, 28.3], [-5.95, -2.54, 27.44], [-6.13, -5.94, 27.56], [-10.2, -5.2, 27.17]], "largest_force_eV_per_A": 0.028}, "notes_on_the_results": {"warnings": ["The Fermi level has reached r²SCAN's own conduction band, whose carriers hold it back, so the barriers are less sure. The edges are read just behind the relaxed atoms.", "The joined cell has rearranged, moving an atom of Cu in CuAl₂ by 1.9 Å, and another search could end elsewhere.", "The comparison with measurements had no search of the whole zone, and took every spin–orbit shift from r²SCAN, so it doesn't test how the edges of KBiS₂ are found here."], "why_null": "Values of electron_barrier_eV, hole_barrier_eV and interface_dipole_eV that aren't known to be sound are left out."}, "run_times": ["structure search with the learned potential PET-MAD and D3 (116 atoms): 227 s on 16 vCPUs (AMD EPYC).", "r²SCAN+rVV10 potentials and edges of a bulk crystal in our DFT code (4 atoms): 5 s on 16 vCPUs (AMD EPYC).", "HSE06 band edges of a bulk crystal in our DFT code (4 atoms): 7 s on 16 vCPUs (AMD EPYC).", "r²SCAN+rVV10 relaxation of a slab in our DFT code, 3 runs (56 to 116 atoms): 60 to 142 s each on 16 vCPUs (Intel Xeon).", "r²SCAN+rVV10 single point of a slab in our DFT code, 3 runs (56 to 116 atoms): 58 to 300 s each on 16 vCPUs (Intel Xeon).", "HSE06 band edges of KBiS₂, at listed points and over the zone, in our DFT code (4 atoms): 15 s on 16 vCPUs (AMD EPYC).", "HSE06 band edges of KBiS₂ over the zone, without and with spin–orbit coupling, each started from r²SCAN, in our DFT code (4 atoms): 42 s on 16 vCPUs (Intel Xeon)."]}